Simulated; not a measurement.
{"subject": "Segregation of S to the Σ11 (113)[1-10] symmetric tilt boundary of Rh (fcc)", "series": ["Guests at the Σ11 (113)[1-10] symmetric tilt boundary of Rh (fcc), in which the guest changes", "S at the grain boundaries of Rh (fcc), in which the boundary changes", "S at the Σ11 (113)[1-10] symmetric tilt boundary of fcc metals, in which the host changes"], "method": "Plane-wave PAW r²SCAN, at a cutoff of 450 eV, with no spin–orbit coupling, zero-point energy or entropy. The periodic cell has 168 sites and one guest for every 0.84 nm² of the boundary, 8.9 Å from its images. Its size is fixed, and its second boundary, whose atoms are held, is 13.9 Å away. The learned potential PET-MAD proposed forms at the boundary from 46 starts. r²SCAN relaxed 7 of those forms, mostly the likeliest to be lowest. The perfect crystal, in a cell of 108 sites, was searched likewise. The starts had the guest both on sites and in holes, and an atom that it replaces goes to the perfect crystal. A guest beside a vacancy wasn't tried, and a large one may lie lower there. Relaxations ran to 0.015 eV/Å, looser than the program's default, on 5 k-points with a Gaussian smearing of 0.25 eV. Each energy is a single point on 24 k-points, at a smearing of 0.15 eV, with a search for lower electronic states, extrapolated to no smearing. In those the program solves a few k-points and interpolates to the rest, which isn't its default, and the search's trials take a coarser mesh. The other cells' meshes are about as dense. The other methods are such single points on r²SCAN's lowest structures, scaled to their own volume of Rh: PBEsol (360 eV, lengths × 0.9943) and RPBE (360 eV, lengths × 1.0142). Neighbours are an element's atoms up to 1.25 times as far as its nearest. A segregation energy is a form's energy less that of the guest's lowest form in the perfect crystal, so a negative one means that the boundary binds it. Whether the guest would dissolve or precipitate isn't tested.", "known_errors": "In our tests on 14 cases in metals, twice the area moved the lowest segregation energy by 0.04 eV on average (6% of the mean size, and at most 0.20 eV), and the change in the work of separation by 0.05 eV on average (5% of the mean size, and at most 0.39 eV). Harder searches on other potentials found a form over 0.05 eV lower, in the bulk or at the boundary, in none of 40 random cases, and on the faces in 1 of 40.", "lab_check": "This sort missed its lab check, of segregation energies in metals. Differences between guests' enthalpies in one metal were off by 0.43 eV, or 139% of their measured size. The median of three of our higher-energy boundaries stood for a polycrystal. Ours is the lowest site's energy at 0 K, while a measurement is made hot, and averages over many sites.", "clean_boundary": {"method": "r²SCAN", "crystal": "fcc", "sigma": 11, "disorientation_deg": 50.48, "energy_J_m2": 0.515, "excess_volume_A": 0.12, "work_of_separation_J_m2": 4.86, "roomiest_hole_radius_A": 2.05, "roomiest_hole_radius_in_the_bulk_A": 1.9, "repeat_in_coincidence_cells": 1, "found_by": "A search of 3,020 trials on interatomic potentials, ranked by the learned PET-MAD, varied the grains' slide, the boundary's number of atoms and its repeat, at the crystal's composition. r²SCAN relaxed the lowest candidates, and this is the lowest of those that ended soundly, or the simplest that ties with it."}, "in_the_perfect_crystal": [{"form": "in place of Rh", "r²SCAN": {"site_without_the_guest": {"neighbours": "12 Rh at a mean 2.69 Å", "Voronoi_volume_A3": 13.7}, "guest_off_that_site_A": 0.58, "guest_to_neighbours_A": {"Rh": [2.33, 2.33, 2.34, 2.34, 2.76, 2.76, 2.77, 2.77]}, "guest_Voronoi_volume_A3": 13.6, "largest_move_of_the_host_A": 0.03, "guest_Bader_charge_e": -0.33}}, {"form": "interstitial", "r²SCAN": {"nearest_site_of_the_clean_cell_A": 1.9, "guest_to_neighbours_A": {"Rh": [2.13, 2.13, 2.13, 2.13, 2.13, 2.13]}, "guest_Voronoi_volume_A3": 9.7, "largest_move_of_the_host_A": 0.23, "guest_Bader_charge_e": -0.2, "above_the_lowest_eV": 0.86}}], "at_the_boundary": [{"form": "interstitial, on the plane", "such_places_per_nm2": 8.35, "r²SCAN": {"nearest_site_of_the_clean_cell_A": 1.99, "guest_to_neighbours_A": {"Rh": [2.18, 2.18, 2.21, 2.21, 2.21, 2.21, 2.65, 2.66]}, "guest_Voronoi_volume_A3": 9.9, "largest_move_of_the_host_A": 0.19, "guest_Bader_charge_e": -0.31, "segregation_energy_eV": -0.64}}, {"form": "in place of Rh, 1.3 Å from the plane", "such_places_per_nm2": 16.7, "r²SCAN": {"site_without_the_guest": {"neighbours": "11 Rh at a mean 2.67 Å", "Voronoi_volume_A3": 14.1}, "guest_off_that_site_A": 0.55, "guest_to_neighbours_A": {"Rh": [2.3, 2.33, 2.34, 2.42, 2.51, 2.78]}, "guest_Voronoi_volume_A3": 13.9, "largest_move_of_the_host_A": 0.16, "guest_Bader_charge_e": -0.35, "segregation_energy_eV": -0.63}}, {"form": "in place of Rh, on the plane (the roomiest site)", "such_places_per_nm2": 8.35, "r²SCAN": {"site_without_the_guest": {"neighbours": "12 Rh at a mean 2.73 Å", "Voronoi_volume_A3": 14.5}, "guest_off_that_site_A": 0.66, "guest_to_neighbours_A": {"Rh": [2.31, 2.32, 2.34, 2.5, 2.63, 2.87]}, "guest_Voronoi_volume_A3": 14.6, "largest_move_of_the_host_A": 0.06, "guest_Bader_charge_e": -0.32, "segregation_energy_eV": -0.25}}, {"form": "in place of Rh, 1.6 Å from the plane", "such_places_per_nm2": 16.7, "r²SCAN": {"site_without_the_guest": {"neighbours": "12 Rh at a mean 2.69 Å", "Voronoi_volume_A3": 13.8}, "guest_off_that_site_A": 0.7, "guest_to_neighbours_A": {"Rh": [2.28, 2.28, 2.32, 2.32, 2.61, 2.8, 2.81]}, "guest_Voronoi_volume_A3": 13.8, "largest_move_of_the_host_A": 0.09, "guest_Bader_charge_e": -0.33, "segregation_energy_eV": -0.23}}, {"form": "in place of Rh, 3.5 Å from the plane (the tightest site)", "such_places_per_nm2": 16.7, "r²SCAN": {"site_without_the_guest": {"neighbours": "12 Rh at a mean 2.68 Å", "Voronoi_volume_A3": 13.6}, "guest_off_that_site_A": 0.59, "guest_to_neighbours_A": {"Rh": [2.31, 2.32, 2.33, 2.33, 2.72, 2.77, 2.78, 2.81]}, "guest_Voronoi_volume_A3": 13.6, "largest_move_of_the_host_A": 0.04, "guest_Bader_charge_e": -0.32, "segregation_energy_eV": 0.04}}, {"form": "interstitial, 1.6 Å from the plane", "such_places_per_nm2": 16.7, "r²SCAN": {"nearest_site_of_the_clean_cell_A": 1.79, "guest_to_neighbours_A": {"Rh": [2.13, 2.13, 2.15, 2.16, 2.16, 2.18]}, "guest_Voronoi_volume_A3": 10.0, "largest_move_of_the_host_A": 0.35, "guest_Bader_charge_e": -0.22, "segregation_energy_eV": 0.46}}], "lowest_form": {"segregation_energy_eV": {"r²SCAN": -0.64, "PBEsol": -0.68, "RPBE": -0.64}, "agreement": "The methods agree on the sign. In r²SCAN, PBEsol and RPBE the boundary binds the guest. They span 0.04 eV, or 6% of the largest."}, "cohesion": {"method": "The cell is parted at the weakest cut that was found for the clean boundary (others may be as weak) by 13 Å of vacuum, with a dipole correction, and relaxed. The change in the work of separation is the guest's energy on the faces less that in its lowest form at the boundary (Rice and Wang's measure), so a positive one strengthens it and a negative one embrittles it. This is ideal brittle parting, with no plasticity, and it matters only as far as the guest gathers there. r²SCAN relaxed 2 of the potential's forms on the faces.", "lab_check": "This sort passed its lab check, of the sign of a guest's effect on cohesion in metals. Most of those measurements are loose, and the size of the change is unchecked.", "with_the_guest_in_its_lowest_form_on_or_just_under_either_face": {"form": "added, 0.8 Å beyond the outermost plane of a face", "r²SCAN": {"guest_to_neighbours_A": {"Rh": [2.35, 2.35, 2.36, 2.36, 2.87]}, "largest_move_of_the_host_A": 0.09, "guest_Bader_charge_e": -0.41, "change_in_work_function_eV": 0.05, "segregation_energy_eV": -3.72}, "change_in_work_of_separation_eV_per_guest": {"r²SCAN": -3.08, "PBEsol": -3.07, "RPBE": -2.79}, "at_this_coverage": {"r²SCAN": {"J_m2": -0.59, "percent_of_the_clean_work": -12.1}}, "agreement": "The methods agree on the sign. In r²SCAN, PBEsol and RPBE it lowers the work of separation of the boundary. They span 0.29 eV, or 9% of the largest."}, "with_the_guest_left_where_that_cut_finds_it": "the same form"}, "structure": {"about": "The lowest form at the boundary, relaxed in r²SCAN, in Å, from the guest outwards. The boundary is normal to z.", "cell": [[9.406, 4.457, 0.0], [0.0, 8.913, 0.0], [0.0, 0.0, 27.75]], "atoms": "S 0.00 0.00 0.00; Rh 1.44 1.63 0.00; Rh -1.44 1.63 0.00; Rh 1.43 -1.03 1.33; Rh -1.43 -1.03 1.33; Rh -1.43 -1.03 -1.33; Rh 1.43 -1.03 -1.33; Rh 0.00 1.11 2.41; Rh 0.00 1.11 -2.41; Rh 0.00 -3.04 0.00; Rh -2.72 1.09 2.37; Rh 2.73 1.10 2.37; Rh -2.72 1.09 -2.38; Rh 2.73 1.09 -2.38; Rh 0.00 3.56 1.29; Rh 0.00 3.56 -1.29; Rh 0.00 -1.38 3.57; Rh 0.00 -1.37 -3.58; Rh 2.72 -3.00 0.00; Rh -2.72 -3.00 0.00; Rh 4.05 1.49 0.00; Rh -4.05 1.49 0.00; Rh -4.04 -0.92 1.28; Rh -4.04 -0.92 -1.28; Rh 4.04 -0.92 1.28; Rh 4.04 -0.92 -1.28; Rh -1.35 -3.40 2.38; Rh 1.35 -3.40 2.38; Rh -1.35 -3.40 -2.38; Rh 1.35 -3.40 -2.38; Rh 2.71 3.54 1.29; Rh 2.71 3.54 -1.29; Rh -2.70 -1.35 3.56; Rh 2.70 -1.35 3.56; Rh -2.70 -1.35 -3.57; Rh 2.70 -1.35 -3.57; Rh -1.35 3.10 3.53; Rh 1.35 3.10 3.52; Rh -1.35 3.10 -3.53; Rh 1.35 3.10 -3.53; Rh -1.34 0.67 4.67; Rh 1.35 0.67 4.67; Rh -1.35 0.67 -4.67; Rh 1.35 0.67 -4.67; Rh -4.03 -3.36 2.35; Rh -4.03 -3.36 -2.36; Rh 0.00 -3.79 4.68; Rh 0.00 -3.79 -4.68; Rh -2.71 -5.37 1.29; Rh -2.70 -5.37 -1.29; Rh 4.03 3.11 3.53; Rh 4.03 3.11 -3.54; Rh -4.03 0.68 4.68; Rh 4.04 0.68 4.68; Rh -4.03 0.68 -4.68; Rh 4.04 0.68 -4.68; Rh -1.35 -1.76 5.82; Rh 1.35 -1.76 5.82; Rh -1.35 -1.76 -5.82; Rh 1.35 -1.76 -5.82; Rh 0.00 2.70 5.81; Rh 0.00 2.70 -5.82; Rh -2.69 -3.78 4.68; Rh -2.69 -3.78 -4.68; Rh -2.68 2.70 5.81; Rh 2.69 2.70 5.81; Rh -2.68 2.70 -5.82; Rh 2.69 2.70 -5.82; Rh 0.00 0.27 6.96; Rh 0.00 0.27 -6.96; Rh 4.03 5.56 2.35; Rh 4.03 5.56 -2.36; Rh -4.04 -1.76 5.83; Rh 4.04 -1.76 5.83; Rh -4.04 -1.76 -5.83; Rh 4.04 -1.76 -5.83; Rh 2.69 5.13 4.68; Rh 2.69 5.13 -4.68; Rh -2.69 0.27 6.96; Rh 2.69 0.27 6.96; Rh -2.69 0.27 -6.96; Rh 2.69 0.27 -6.96; Rh -4.03 -5.80 3.54; Rh -4.03 -5.80 -3.54; Rh -1.34 -4.19 6.96; Rh -1.34 -4.19 -6.96; Rh 0.00 -2.17 8.10; Rh 0.00 -2.17 -8.10; Rh 1.35 4.72 6.96; Rh 1.34 4.72 -6.96; Rh 1.34 2.29 8.10; Rh -1.34 2.29 8.10; Rh 1.34 2.29 -8.10; Rh -1.34 2.29 -8.10; Rh -2.69 -2.17 8.10; Rh 2.69 -2.17 8.10; Rh -2.69 -2.17 -8.11; Rh 2.69 -2.17 -8.11; Rh -4.03 -4.19 6.96; Rh -4.03 -4.19 -6.96; Rh 4.03 4.72 6.96; Rh 4.03 4.72 -6.96; Rh -4.03 2.29 8.10; Rh 4.03 2.29 8.10; Rh -4.03 2.29 -8.11; Rh 4.03 2.29 -8.11; Rh -1.34 -0.14 9.24; Rh 1.34 -0.14 9.24; Rh -1.34 -0.14 -9.24; Rh 1.35 -0.14 -9.24; Rh -4.03 -0.14 9.24; Rh 4.03 -0.14 9.24; Rh -4.03 -0.14 -9.25; Rh 4.03 -0.14 -9.25; Rh 0.00 4.32 9.24; Rh 0.00 4.31 -9.25; Rh 0.00 1.89 10.38; Rh 0.00 1.89 -10.38; Rh 2.69 4.31 9.24; Rh 2.69 4.31 -9.25; Rh -2.69 -4.60 9.24; Rh -2.69 -4.60 -9.25; Rh -1.34 -2.57 10.38; Rh 1.35 -2.57 10.38; Rh -1.34 -2.57 -10.38; Rh 1.35 -2.57 -10.38; Rh -2.69 1.89 10.38; Rh 2.69 1.89 10.38; Rh -2.68 1.89 -10.38; Rh 2.69 1.89 -10.38; Rh -4.03 -2.57 10.38; Rh -4.03 -2.57 -10.38; Rh 0.00 -0.55 11.55; Rh 0.00 -0.55 -11.56; Rh -2.69 -0.55 11.55; Rh 2.69 -0.55 11.55; Rh -2.69 -0.55 -11.56; Rh 2.69 -0.55 -11.56; Rh 1.34 3.91 11.55; Rh 1.34 3.91 -11.56; Rh -1.34 -5.01 11.56; Rh -1.34 -5.01 -11.56; Rh -1.34 1.47 12.61; Rh 1.35 1.47 12.61; Rh -1.34 1.47 -12.61; Rh 1.35 1.47 -12.61; Rh 4.03 6.34 10.38; Rh 4.03 6.34 -10.38; Rh 4.03 3.91 11.56; Rh 4.03 3.91 -11.56; Rh 0.00 -2.99 12.61; Rh 0.00 -2.99 -12.61; Rh -4.03 -5.01 11.56; Rh -4.03 -5.01 -11.56; Rh -2.68 -2.99 12.61; Rh 2.69 -2.99 12.61; Rh -2.68 -2.99 -12.61; Rh 2.69 -2.99 -12.61; Rh -4.03 1.47 12.61; Rh 4.03 1.47 12.61; Rh -4.03 1.47 -12.61; Rh 4.03 1.47 -12.61; Rh -1.34 -0.96 13.87; Rh 1.35 -0.96 13.87; Rh 0.00 3.50 13.87; Rh -4.03 -0.96 13.87; Rh 4.03 -0.96 13.87; Rh 2.69 3.50 13.87; Rh -2.68 -5.42 13.87"}, "run_times": ["relaxations with the learned potential PET-MAD, which propose the guest's sites, 3 runs (108 to 168 atoms): 82 to 337 s each on 16 vCPUs (AMD EPYC).", "r²SCAN relaxation, 4 runs (108 to 109 atoms): 100 to 264 s each on 8 vCPUs (AMD EPYC).", "r²SCAN single point, with a search for lower electronic states, in the DFT code, 5 runs (108 to 169 atoms): 33 to 257 s each on one H200.", "r²SCAN single point, with a search for lower electronic states, in the DFT code, 7 runs (108 to 169 atoms): 38 to 80 s each on one H100.", "PBEsol stresses of the perfect crystal, for its lattice, in the DFT code (1 atoms): 6 s on 16 vCPUs (AMD EPYC).", "PBEsol single point, with a search for lower electronic states, in the DFT code, 2 runs (108 atoms): 144 to 395 s each on 8 vCPUs (AMD EPYC).", "RPBE stresses of the perfect crystal, for its lattice, in the DFT code (1 atoms): 5 s on 16 vCPUs (AMD EPYC).", "RPBE single point, with a search for lower electronic states, in the DFT code, 2 runs (108 atoms): 247 to 441 s each on 8 vCPUs (AMD EPYC).", "r²SCAN relaxation, 8 runs (168 to 169 atoms): 11 to 20 s each on one H200.", "r²SCAN relaxation, 5 runs (168 atoms): 12 to 24 s each on one H100.", "PBEsol single point, with a search for lower electronic states, in the DFT code, 3 runs (168 to 169 atoms): 32 to 38 s each on one H200.", "PBEsol single point, with a search for lower electronic states, in the DFT code (168 atoms): 33 s on one H100.", "RPBE single point, with a search for lower electronic states, in the DFT code, 2 runs (169 atoms): 37 to 45 s each on one H200.", "RPBE single point, with a search for lower electronic states, in the DFT code, 2 runs (168 atoms): 42 to 52 s each on one H100."]}